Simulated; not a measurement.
{"material": "R3m NiS(11-20) on Pm-3m BaSnO₃(100)", "family": "metals on semiconductors and insulators", "design": {"substrate": "BaSnO3", "film": "NiS", "fit": 1}, "method": "One abrupt interface between two stoichiometric slabs in vacuum, at 0 K, with the film strained to the substrate. Indices are on the axes of each space group's standard setting. Each crystal was relaxed beforehand in r²SCAN+rVV10 in VASP. The learned potential PET-MAD ranked its faces and endings, and with D3 chose the arrangement, and but for magnetic metals and some other magnets set the film's thinning and inner displacements and each slab's far face, which DFT holds as they are. r²SCAN+rVV10 in our DFT code (PAW, 480 eV, dipole correction) relaxed up to 6 Å on each side of the interface, and the same atoms of each slab alone, for up to three pairs of endings. The values are those of the pair with the highest work of separation less the cost of its two cuts, which is the potential's less what the bare slabs gain in DFT. Band edges are those of the unstrained bulk crystals in HSE06, plus any spin–orbit shift from r²SCAN in VASP, lined up by the atoms' potentials in each slab's middle, and followed to the interface along any field there.", "check_against_measurements": {"summary": "The barriers were compared with published measurements on 249 pairs, whatever face was measured and with a pair's two barriers related by its measured gap, and were 0.45 eV off for electrons and 0.53 for holes (root mean square), with the largest misses on wide gaps. Their differences between two substrates under one metal beat predicting none, though for electrons only narrowly without the gaps of over 5 eV, but those between two metals on one substrate didn't: they were 0.44 eV off against 0.38, though 70% of those measured at 0.2 eV or more had the right sign. The works were compared with those of 62 pairs, mostly from liquid drops on ceramics or glass and then raised by 28% (the median by which the solid metals' calculated surface energies exceed their liquids' measured surface tensions), and were 0.76 J/m² too high on average, most of all on nitrides, SiC and diamond, and their differences were worse than predicting none (1.04 against 0.54 J/m²). The dipole is unchecked. Where two metals' barriers were calculated to differ by 0.65 eV or more, the measured difference was typically a third of that, so a ranking of metals is the calculation's, and may not hold in real contacts. The 25 electron barriers that were calculated at 0.6 eV or less, with 1.5 eV or more for holes, were 0.5 eV too low on average. About a fifth of the library was added after this comparison: most of its magnets, ordered alloys and semimetals, every crystal of over 24 atoms, and those with Pr, Nd or a noble gas. Eleven electron barriers with those metals, seven of them Cr's, were then 0.77 eV off, or 0.43 without Cr on BN, which was 2.2 eV too low. Three more were stopped unfinished.", "properties": {"electron barrier": {"bar": "missed, with an error in a change of substrate of 0.63 eV, against a bar of 0.40 and 1.31 for predicting no change", "least_change_taken_as_resolved": "0.65 eV"}, "hole barrier": {"bar": "missed, with an error in a change of substrate of 0.80 eV, against a bar of 0.40 and 1.71 for predicting no change", "least_change_taken_as_resolved": "0.8 eV"}}, "failed": {"a barrier's change between two metals on one substrate": "an error of 0.44 eV, against a bar of 0.40 and 0.38 for predicting no change", "work of separation": "an error in a change of 1.04 J/m², against a bar of 0.45 and 0.54 for predicting no change"}}, "known_limit": "Against measurements of liquid metals on crystals with a gap, this method's works of separation did worse than predicting no change. They are those of ideal, clean faces, and can be many times the measured ones, above all on diamond, SiC and nitrides.", "warnings": ["Nothing tests how far the two crystals would react in time, or whether this interface could be grown. Other faces, endings or oxygen contents can give very different values."], "caution": "Some of these results are doubtful; see the notes after them.", "substrate": {"formula": "BaSnO3", "space_group": "Pm-3m", "lattice_lengths_A": [4.123, 4.123, 4.123], "face": "(100)", "cells_in_the_ending": 1, "outer_planes_before_relaxing": "SnO₂, BaO at 2.1 Å", "on_the_relaxed_bare_face": "each element's outermost atom lies at a depth of 0.0 Å for O, 0.0 Å for Sn and 2.0 Å for Ba", "hse06_gap_eV": 2.58, "r2scan_rvv10_gap_without_spin_orbit_coupling_eV": 1.63, "spin_orbit_coupling_included": true, "bare_ionisation_energy_eV": 6.92, "bare_electron_affinity_eV": 4.33}, "film": {"formula": "NiS", "space_group": "R3m", "lattice_lengths_A": [9.471, 9.471, 3.118], "face": "(11-20)", "cells_in_the_ending": 1, "outer_planes_before_relaxing": "S, Ni at 0.3 Å, NiS at 1.6 Å, Ni at 2.8 Å", "on_the_relaxed_bare_face": "each element's outermost atom lies at a depth of 0.0 Å for S and 0.5 Å for Ni", "note": "The lattice lengths are the unstrained crystal's, and the bare levels the strained film's.", "bare_work_function_eV": 5.36}, "fit": "3 cells of NiS(11-20) on 3 of BaSnO₃(100), with [1-102] along [011], in 51.0 Å² and 129 atoms; the film is strained by +2.2% and −2.4% in the plane and +0.4% along its normal", "values": {"electron_barrier_eV": 0.52, "hole_barrier_eV": 2.07, "work_of_separation_J_per_m2": 0.82, "shortest_distance_across_A": 2.06, "interface_dipole_eV": 0.51}, "standard_errors": {}, "definitions": {"electron_barrier_eV": "The substrate's conduction edge less the Fermi level.", "hole_barrier_eV": "The Fermi level less the substrate's valence edge.", "work_of_separation_J_per_m2": "The energy to part the interface into two relaxed slabs, with the film still strained.", "shortest_distance_across_A": "The shortest distance between an atom of the substrate and one of the film.", "interface_dipole_eV": "How far joining raises the film's levels against the substrate's, from where a common vacuum level puts them."}, "search": ["the learned potential PET-MAD, with D3's dispersion, relaxed 48 placings of 6 pairs of endings, and has a work of separation of 0.85 J/m² for this one", "BaSnO₃ ends, before relaxing and in one cell of its face, in SnO₂, BaO at 2.1 Å", "NiS ends, before relaxing and in one cell of its face, in S, Ni at 0.3 Å, NiS at 1.6 Å, Ni at 2.8 Å"], "other_endings": ["in the same DFT with NiS ending in NiS, Ni at 1.2 Å, S at 1.6 Å, which ranks 0.19 J/m² behind: electron barrier 0.04 eV, hole barrier 2.54 eV, dipole +0.95 eV and work of separation 0.68 J/m², with a bare work function of 5.33 eV for NiS and Ni–O nearest across (its joined cell's furthest atom, of O, moved 0.71 Å; less sure, for charge in r²SCAN's own bands and states deep in a bare slab's gap)", "in the same DFT with BaSnO₃ ending in BaO, SnO₂ at 2.1 Å and NiS ending in NiS, Ni at 1.2 Å, S at 1.6 Å, which ranks 0.51 J/m² behind: electron barrier 0.51 eV, hole barrier 2.08 eV, dipole +2.48 eV and work of separation 0.37 J/m², with a bare ionisation energy of 4.93 eV for BaSnO₃, a bare work function of 5.33 eV for NiS and Ni–O nearest across (its joined cell's furthest atom, of Ni, moved 1.29 Å; less sure, for a field in a slab, states deep in a bare slab's gap and a rearranged joined cell)"], "bonding": "shortest distance across 2.06 Å (Ni–O, the film's atom first); contacts within 1.17 times their covalent radii and 0.7 Å of both atoms' shortest: Ni–O 3.9 per nm² at 2.06–2.13 Å, S–Sn 3.9 per nm² at 2.49–2.67 Å, Ni–Sn 2.0 per nm² at 2.89 Å", "structure": {"cell_A": [[4.123, 4.123, 0.0], [-8.247, 4.123, 0.0], [0.0, 0.0, 48.0]], "symbols": "Ba O Sn O O Ba O Sn O O Ba O Sn O O Ba O Sn O O Ba O Sn O O Ba O Sn O O Ba O Sn O O Ba O Sn O O Ba O Sn O O Ba O Sn O O Ba O Sn O O Ba O Sn O O Ba O Sn O O Ba O Sn O O Ba O Sn O O S Ni Ni S Ni S S Ni Ni S Ni S S Ni Ni S Ni S S Ni Ni S Ni S S Ni Ni S Ni S S Ni Ni S Ni S S Ni Ni S Ni S S Ni Ni S Ni S S Ni Ni S Ni S", "substrate_atoms": 75, "positions_from_the_learned_potential_A": [[-4.12, 4.12, 7.35], [-2.06, 6.18, 7.22], [-2.06, 6.18, 9.26], [-4.12, 6.18, 9.28], [-2.06, 4.12, 9.28], [-4.13, 4.12, 11.36], [-2.06, 6.19, 11.33], [-2.06, 6.18, 13.39], [-4.12, 6.18, 13.39], [-2.06, 4.12, 13.39], [-4.12, 4.12, 15.46], [-2.06, 6.18, 15.46], [-2.06, 6.18, 17.52], [-4.12, 6.18, 17.52], [-2.06, 4.12, 17.52], [-4.12, 4.12, 19.58], [-2.06, 6.18, 19.58], [-2.06, 6.2, 21.64], [-4.13, 6.19, 21.7], [-2.08, 4.14, 21.67], [-4.09, 4.12, 23.71], [-1.99, 6.36, 23.72], [-2.05, 6.17, 25.76], [-4.1, 6.26, 25.48], [-2.01, 4.1, 25.5], [-4.12, 8.25, 7.35], [2.06, 2.06, 7.22], [-6.19, 6.18, 9.26], [0.0, 2.06, 9.28], [-6.18, 4.12, 9.28], [-4.13, 8.24, 11.36], [2.06, 2.06, 11.33], [2.06, 2.06, 13.39], [-0.0, 2.06, 13.39], [-6.18, 4.12, 13.39], [0.0, 0.0, 15.46], [2.06, 2.06, 15.46], [2.06, 2.06, 17.52], [-0.0, 2.06, 17.52], [-6.18, 4.12, 17.52], [0.0, 0.0, 19.58], [2.06, 2.06, 19.58], [-6.2, 6.17, 21.63], [-0.0, 2.08, 21.59], [-6.18, 4.13, 21.58], [4.08, 4.11, 23.67], [-6.36, 6.01, 23.74], [-6.14, 6.21, 25.73], [0.01, 1.78, 26.21], [-5.95, 4.12, 26.31], [0.0, 4.12, 7.35], [-2.06, 2.06, 7.22], [-2.06, 2.06, 9.26], [0.0, 6.18, 9.28], [2.06, 4.12, 9.28], [-0.0, 4.12, 11.36], [-2.06, 2.06, 11.33], [-2.06, 2.06, 13.39], [-4.12, 2.06, 13.39], [2.06, 4.12, 13.39], [-0.0, 4.12, 15.46], [-2.06, 2.06, 15.46], [-2.06, 2.06, 17.52], [-4.12, 2.06, 17.52], [2.06, 4.12, 17.52], [-0.0, 4.12, 19.58], [-2.06, 2.06, 19.58], [-2.05, 2.06, 21.63], [0.02, 6.17, 21.66], [2.08, 4.11, 21.68], [-0.01, 4.16, 23.67], [-1.94, 2.05, 23.71], [-2.1, 2.03, 25.75], [-4.13, 2.08, 25.7], [1.95, 4.12, 25.55], [-0.5, 3.74, 40.78], [-2.57, 3.07, 40.22], [-1.56, 4.97, 39.1], [-4.49, 2.71, 39.17], [-2.49, 3.03, 37.79], [-0.47, 3.87, 37.51], [-5.29, 3.18, 35.94], [-0.43, 5.06, 35.58], [-3.64, 2.93, 34.34], [0.41, 3.38, 34.34], [-0.43, 5.06, 33.09], [-5.3, 3.18, 32.72], [-0.48, 3.84, 31.22], [-2.53, 3.03, 30.87], [-1.52, 5.0, 29.66], [-4.44, 2.73, 29.45], [-2.41, 3.07, 28.4], [-0.39, 3.94, 28.07], [2.25, 2.37, 40.78], [0.18, 1.7, 40.22], [1.19, 3.59, 39.1], [-1.74, 1.34, 39.17], [0.26, 1.65, 37.79], [2.28, 2.5, 37.51], [-2.54, 1.8, 35.94], [2.32, 3.69, 35.58], [-0.89, 1.55, 34.34], [-5.09, 6.12, 34.34], [2.32, 3.69, 33.09], [-2.55, 1.8, 32.75], [2.28, 2.47, 31.18], [0.25, 1.59, 30.76], [1.14, 3.63, 29.64], [-1.72, 1.35, 29.59], [0.11, 1.78, 28.25], [2.36, 2.48, 28.17], [-3.25, 5.11, 40.78], [-5.32, 4.45, 40.22], [-4.31, 6.34, 39.1], [-7.24, 4.09, 39.17], [-5.24, 4.4, 37.79], [-3.21, 5.25, 37.51], [0.21, 0.43, 35.94], [-3.18, 6.44, 35.58], [-6.39, 4.3, 34.34], [-2.34, 4.75, 34.34], [-3.18, 6.43, 33.09], [0.21, 0.42, 32.72], [-3.22, 5.21, 31.21], [-5.25, 4.37, 30.76], [-4.23, 6.31, 29.59], [-7.22, 4.1, 29.43], [-5.35, 4.4, 28.23], [-3.08, 5.17, 28.03]], "relaxed_positions_A": [[-4.12, 4.12, 7.35], [-2.06, 6.18, 7.22], [-2.06, 6.18, 9.26], [-4.12, 6.18, 9.28], [-2.06, 4.12, 9.28], [-4.13, 4.12, 11.36], [-2.06, 6.19, 11.33], [-2.06, 6.18, 13.39], [-4.12, 6.18, 13.39], [-2.06, 4.12, 13.39], [-4.12, 4.12, 15.46], [-2.06, 6.18, 15.46], [-2.06, 6.18, 17.52], [-4.12, 6.18, 17.52], [-2.06, 4.12, 17.52], [-4.12, 4.12, 19.58], [-2.06, 6.18, 19.58], [-2.06, 6.2, 21.64], [-4.14, 6.19, 21.69], [-2.09, 4.14, 21.66], [-4.09, 4.11, 23.72], [-1.99, 6.36, 23.71], [-2.06, 6.18, 25.76], [-4.11, 6.25, 25.45], [-2.02, 4.1, 25.5], [-4.12, 8.25, 7.35], [2.06, 2.06, 7.22], [-6.19, 6.18, 9.26], [0.0, 2.06, 9.28], [-6.18, 4.12, 9.28], [-4.13, 8.24, 11.36], [2.06, 2.06, 11.33], [2.06, 2.06, 13.39], [0.0, 2.06, 13.39], [-6.18, 4.12, 13.39], [0.0, 0.0, 15.46], [2.06, 2.06, 15.46], [2.06, 2.06, 17.52], [0.0, 2.06, 17.52], [-6.18, 4.12, 17.52], [0.0, 0.0, 19.58], [2.06, 2.06, 19.58], [-6.2, 6.17, 21.63], [-0.0, 2.08, 21.57], [-6.19, 4.12, 21.56], [4.08, 4.11, 23.68], [-6.36, 6.0, 23.72], [-6.15, 6.2, 25.71], [0.01, 1.79, 26.17], [-5.95, 4.11, 26.3], [0.0, 4.12, 7.35], [-2.06, 2.06, 7.22], [-2.06, 2.06, 9.26], [0.0, 6.18, 9.28], [2.06, 4.12, 9.28], [-0.0, 4.12, 11.36], [-2.06, 2.06, 11.33], [-2.06, 2.06, 13.39], [-4.12, 2.06, 13.39], [2.06, 4.12, 13.39], [0.0, 4.12, 15.46], [-2.06, 2.06, 15.46], [-2.06, 2.06, 17.52], [-4.12, 2.06, 17.52], [2.06, 4.12, 17.52], [0.0, 4.12, 19.58], [-2.06, 2.06, 19.58], [-2.05, 2.06, 21.64], [0.01, 6.16, 21.64], [2.08, 4.1, 21.67], [-0.02, 4.16, 23.69], [-1.94, 2.06, 23.69], [-2.09, 2.03, 25.75], [-4.13, 2.06, 25.66], [1.96, 4.11, 25.52], [-0.48, 3.73, 40.77], [-2.56, 3.06, 40.22], [-1.55, 4.95, 39.09], [-4.48, 2.7, 39.17], [-2.47, 3.01, 37.78], [-0.45, 3.86, 37.51], [-5.28, 3.17, 35.93], [-0.42, 5.05, 35.58], [-3.63, 2.91, 34.33], [0.42, 3.36, 34.33], [-0.42, 5.05, 33.08], [-5.28, 3.16, 32.7], [-0.49, 3.84, 31.22], [-2.51, 3.02, 30.88], [-1.53, 5.0, 29.67], [-4.45, 2.74, 29.44], [-2.47, 3.1, 28.41], [-0.4, 3.93, 28.06], [2.27, 2.35, 40.77], [0.19, 1.69, 40.22], [1.2, 3.58, 39.09], [-1.73, 1.32, 39.17], [0.28, 1.64, 37.78], [2.3, 2.48, 37.51], [-2.53, 1.79, 35.93], [2.33, 3.67, 35.58], [-0.88, 1.54, 34.33], [-5.07, 6.11, 34.33], [2.33, 3.67, 33.08], [-2.53, 1.78, 32.73], [2.28, 2.48, 31.18], [0.25, 1.6, 30.78], [1.14, 3.63, 29.64], [-1.73, 1.36, 29.49], [0.17, 1.76, 28.29], [2.35, 2.48, 28.15], [-3.23, 5.1, 40.77], [-5.31, 4.43, 40.22], [-4.3, 6.33, 39.09], [-7.23, 4.07, 39.17], [-5.22, 4.39, 37.78], [-3.2, 5.23, 37.51], [0.22, 0.42, 35.93], [-3.17, 6.42, 35.58], [-6.38, 4.29, 34.33], [-2.32, 4.74, 34.33], [-3.17, 6.42, 33.08], [0.22, 0.41, 32.71], [-3.23, 5.2, 31.21], [-5.27, 4.37, 30.75], [-4.25, 6.32, 29.6], [-7.22, 4.11, 29.44], [-5.34, 4.42, 28.24], [-3.07, 5.22, 28.04]], "largest_force_eV_per_A": 0.007}, "notes_on_the_results": {"warnings": ["Alone, the slab of BaSnO₃ has states deep in its gap, as a face that isn't fully reconstructed does. Its bare levels, the dipole and the work may therefore be far from a real surface's, and so may the line-up where the crystals hardly bond."]}, "run_times": ["structure search with the learned potential PET-MAD and D3 (129 atoms): 411 s on 16 vCPUs (AMD EPYC).", "r²SCAN+rVV10 potentials and edges of a bulk crystal in our DFT code (5 atoms): 8 s on 16 vCPUs (AMD EPYC).", "HSE06 band edges of a bulk crystal in our DFT code (5 atoms): 6 s on 16 vCPUs (AMD EPYC).", "r²SCAN+rVV10 relaxation of a slab in our DFT code, 7 runs (54 to 129 atoms): 36 to 1,275 s each on 16 vCPUs (AMD EPYC, Intel Xeon).", "r²SCAN+rVV10 single point of a slab in our DFT code, 7 runs (54 to 129 atoms): 38 to 306 s each on 16 vCPUs (AMD EPYC)."]}